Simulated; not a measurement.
{"formula": "Ti12NiGa3", "space_group": "Pmmm", "property": "magnetic ground state among collinear orders", "method": {"name": "r²SCAN", "program": "dft", "known_error": "On metals with no moment on V to Ni or in an f shell in our tests, it told rightly whether a magnet has a net moment or is an antiferromagnet in 4 of 7, gave moments to 7 of 18 that have no magnetic order, and made weak magnets' moments several times too large. Its competing phases and elements may have used any of our builds. Put on one zero, their energies agreed within 0.13 meV per atom in nine of ten, but about one magnetic run in fifty ended in another state."}, "notes": ["The moments are spins alone, and a site's is that within a sphere whose radius is about 0.4 of its atom's shortest bond.", "A label such as Ti3 counts that element's sites, in the structure's order."], "caution": "Some of these results are doubtful; see the notes after them.", "values": {"magnetic_order": "antiferromagnetic", "kind_of_order_is_decided_in_this_method": false, "net_moment_μB_per_formula_unit": 0.0, "site_moments_μB": {"Ti3": [0.2, -0.2], "Ti4": [0.18, -0.18], "Ti5": [0.36, -0.36], "Ga1": [0.03, -0.03]}, "list_of_orders": [{"order": "the ground state's order (spins opposed in all of the Ti3–Ti3 pairs at 2.43 Å, none of the Ti4–Ti4 pairs at 2.51 Å, all of the Ti3–Ti4 pairs at 2.55 Å, all of the Ti5–Ti5 pairs at 2.55 Å and none of the Ti3–Ti4 pairs at 4.98 Å)", "energy_meV_per_magnetic_atom": -0.3}, {"order": "spins opposed in none of the Ti3–Ti3 pairs at 2.43 Å, all of the Ti1–Ti1 pairs at 2.45 Å, none of the Ti4–Ti4 pairs at 2.51 Å, all of the Ti3–Ti4 pairs at 2.55 Å and all at 4.98 Å", "energy_meV_per_magnetic_atom": -0.1}, {"order": "spins opposed in none of the Ti3–Ti3 pairs at 2.43 Å, none of the Ti4–Ti4 pairs at 2.51 Å, all of the Ti3–Ti4 pairs at 2.55 Å and all at 4.98 Å (0.4 μB on only 1/3 of the Ti)", "energy_meV_per_magnetic_atom": 0}]}, "structure": {"cell": {"a": 5.021, "b": 5.041, "c": 10.013}, "sites": [["Ti", "2i", 0.2568, 0, 0], ["Ti", "2j", 0.2496, 0, 0.5], ["Ti", "2r", 0, 0.5, 0.1205], ["Ti", "2r", 0, 0.5, 0.3741], ["Ti", "4v", 0.5, 0.2543, 0.2434], ["Ni", "1f", 0.5, 0.5, 0], ["Ga", "1h", 0.5, 0.5, 0.5], ["Ga", "2q", 0, 0, 0.2493]], "relaxed_in": "r²SCAN", "starting_structure": "a guess, made by putting other elements into another crystal's structure, and relaxing or resizing it with learned potentials"}, "ground_state": {"method": "r²SCAN", "program": "dft", "energy_above_hull_meV_per_atom": 8}, "notes_on_the_results": {"notes": ["By their coarse meshes of k-points, the list's energies can be several meV off.", "The magnetic order is undecided, since the lowest states are too close to rank with confidence. One of them has a net moment of 0.8 μB per formula unit, and the values are for another. Spins are opposed in all of the Ti3–Ti3 pairs at 2.41 Å and in none of the Ti5–Ti5 pairs at 2.48 Å. DFT often gives a metal weak moments that the real one lacks, so this one's may not be real.", "This is the lowest state found from 34 collinear starts. The list's distances and energies, per magnetic atom, are from rougher runs with fewer k-points, on the structure relaxed from parallel spins. With the two compared states relaxed and with the full k-points, this state lies 0.6 meV per magnetic atom below the state that parallel spins led to. Some spins of a parallel start turned over by themselves, so there is no relaxed parallel state to compare with. The list leaves out further states, from +0.3 up. The atoms that count as magnetic here are 2/3 of the Ti."]}}